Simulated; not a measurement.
{"film": "amorphous In–Ga–Zn oxide (In:Ga:Zn = 3:2:1)", "defect": "one H in an oxygen vacancy", "series": "Single H atoms in oxygen vacancies in amorphous In–Ga–Zn oxide (In:Ga:Zn = 3:2:1), from site to site", "method": "Plane-wave PAW DFT in our DFT code, at the one k-point (¼, ¼, ¼) and at the film's own fixed lattice. r²SCAN found the structures, with the middle of a smooth cutoff at 330 eV in the searches and then at 540 eV. HSE06, DD-PBE0 and HISS are single points at those structures, at 510 eV. DD-PBE0 has 1/ε∞ = 0.267 of exact exchange, by the film's calculated ε∞, and HISS is a double range-separated hybrid. An even number of electrons was relaxed without spin, and then tested for a lower magnetic state in r²SCAN, but in the hybrids only at saddles with a narrow gap. \"HSE06, relaxed\" is no single point, but has each structure converged again in HSE06. At each charge DFT relaxed starting structures about the site, and for a full shell that stayed there a learned potential proposed more. The lowest form at the site was taken, which needn't be the lowest in the cell. Where hops were searched, it then settled, step by step, into any lower minimum that it reaches with its electrons kept, either over less than 0.2 eV or, if that minimum is no hop away, by a way no higher than its lowest hop. Values are for the settled form unless they say otherwise. Only forms with the H on metal were searched, and a hydroxyl beside trapped electrons may lie lower. Further electrons count as the defect's if a metal within 4.2 Å of the H has a good share of them, so their trap may be a new bond beside it. Some starts at −1 moved metals or an O by 1 to 3 Å to make room for one, and how fast such a form arises is unknown. The learned potential followed up only the first round of those starts, and only where that gave a new or lower form. A hop moves an O or H by over 1.5 Å to another site, or changes what an H is bonded to. It keeps any trapped electrons at every minimum and saddle on its way, and in r²SCAN has a barrier back of at least 0.15 eV. Its barrier is r²SCAN's highest saddle over the start, with no zero-point energy or correction for images. Where it has several, those within 0.1 eV of that one were tested too, and some lower ones, as where its prefactor is large. Its rate adds the waiting time over any of them that lengthens the wait by a quarter or more in some method. An untested one may still be the slowest. A rate is along that one way, and counts no time in any minimum but the start. A hop's end may fall further. A single hop may be undone, so these aren't the activation energies of diffusion. Climbing-image nudged elastic bands (NEBs) ran towards the likeliest neighbouring minima. A saddle was sought at each hump, and any that converged was relaxed down both sides, until saddles, or NEBs with no hump, joined the two ends, or a few rounds had run. The lowest hops found are given, with each sort of end in turn. Rates are from harmonic transition-state theory with quantum modes and no thermal expansion, times Skodje and Truhlar's tunnelling factor for a parabolic barrier. A prefactor is one saddle's rate divided by exp(−barrier/kT), so it includes the zero-point energy, which the barrier leaves out. Every method's rate has r²SCAN's prefactor, in which any other mode within 15 cm⁻¹ of zero counts as 15. The modes are the whole cell's, at the lower cutoff. Structures and charges are r²SCAN's. In, Ga and Zn count as bonded to O within 2.65, 2.35 and 2.5 Å, and to H within 2.45, 2.2 and 2.25. A bond to O is broken or made if it passes that by 0.15 Å on both sides. Coordinates are in Å from the O, the vacant site, the H or the middle of two H.", "film's_making": "The film is modelled by 8 cubic, periodic and stoichiometric cells of 174 atoms, with no surface and no hydrogen of their own. A learned potential cooled each from a melt, at 10 K/ps from 1,900 to 700 K, at no pressure. r²SCAN relaxed the cells to zero pressure, though a cube keeps a shear stress of about 1 GPa, and aged them: it put a vacancy (neutral, and +2) or a proton at each O, or a hydride beside each metal atom, relaxed, undid that and relaxed again, and kept any form that was over 0.04 eV lower with no O–O or metal–metal bond. A wider search can still find lower ones. A sputtered or ALD film isn't made so, and its structure may differ.", "known_errors": "At 34 sites r²SCAN's search was repeated with twice the effort and another seed. Of their 50 lowest barriers, 37 stayed within 0.05 eV. The rest moved by a median of 24%, and three several-fold, mostly as the defect began in another form. At the full cutoff and with opposite finite differences, 12 hops' r²SCAN prefactors moved by 0.08 of a decade (root mean square; 20%), but the harmonic approximation itself wasn't tested. Converged again in cells eight times as large, in r²SCAN at the lower cutoff, 61 barriers moved by 0.10 eV (root mean square; 12% of their mean), and most where the defect rearranges the film widely. Nine more had saddles whose filled level lay over r²SCAN's conduction edge or within 0.3 eV of it, and at least four of those ionised. Even with their electrons kept at the defect, the nine fell by 25% on average (17% in HSE06 at those structures), and two by over 75%. At the same structures, 31 r²SCAN barriers differed in VASP by 0.05 eV (root mean square; 6%). Against the RPA at the same structures, 36 barriers of defects with H were on average 12% lower in r²SCAN, and 7 to 8% in HSE06 and DD-PBE0, while HISS's scattered by 12%. For 24 of bare vacancies, the root mean square difference was 5% in HSE06 and DD-PBE0, 10% in r²SCAN and 14% in HISS.", "lab_check": "We found no measured barrier or rate that is known to be this defect's, so these values are unchecked. Models of films' anneals and transistors' drift that were built on like calculations have missed their tests against measurements.", "cell": {"atoms": "In36 Ga24 Zn12 O102", "side_Å": 13.03, "film's_density_g/cm³": 6.15}, "site": "cell 4, site 122 (In3Ga), an O that was chosen at random, apart from its cell's others", "charges": [{"charge": "+1", "start": {"vacant_O_site_in_the_perfect_film": {"its_metals_(and_how_many_O_each_has)": "Ga at 1.97 Å (5 O), In at 2.12 Å (6 O), In at 2.19 Å (6 O), In at 2.22 Å (6 O)", "Bader_charge_e": -1.29, "electron's_potential_energy_over_the_mean_at_O_eV": 0.03}, "hydrogen_is": "H on metal", "hydrogen": [{"nearest_O_Å": 2.61, "its_metals": "In at 1.93 Å (5 O), In at 2.22 Å (5 O), In at 2.23 Å (5 O)", "Bader_charge_e": -0.48}]}, "search": "49 relaxations at neighbouring places, 40 NEBs and 49 saddles", "hops": [{"hop": "from H on metal to a hydroxyl", "saddles_on_the_way": 1, "H_moves_Å": [2.06], "film's_change": {"furthest_move": "O by 1.48 Å", "move_over_0.5_Å": "2 O and 2 In", "bonds_broken": "5 In–O and 1 Zn–O", "bonds_made": "2 In–O"}, "saddle": {"its_unstable_mode_moves_most": "H", "hydrogen": [{"nearest_O_Å": 1.388, "next_O_Å": 2.94, "between_those_O_Å": 3.28, "nearest_O's_metals": "Ga at 1.86 Å (4 O), Ga at 1.90 Å (4 O), In at 2.52 Å (6 O)", "its_metals": "In at 1.90 Å (4 O)", "Bader_charge_e": 0.04}], "atoms_within_3.5_Å_of_the_moving_H_xyz": "H 0.00 0.00 0.00; O 0.86 -1.08 -0.10; In -0.31 1.85 -0.30; Ga 2.03 -0.45 1.21; In -2.24 -1.00 0.93; In 1.16 -0.65 -2.56; O 1.52 1.48 -2.03; Ga 0.60 -2.92 -0.49; O -2.01 -2.13 -0.87; O -0.96 -1.85 2.30; O 1.40 -0.54 2.89; O 2.96 1.08 0.87; O -3.28 0.27 -0.51; In -2.52 -0.52 -2.29; O -0.72 -0.38 -3.37", "imaginary_wavenumber_cm⁻¹": 1022}, "end": {"hydrogen_is": "a hydroxyl", "hydrogen": [{"nearest_O_Å": 0.99, "next_O_Å": 2.76, "between_those_O_Å": 3.21, "nearest_O's_metals": "Ga at 1.90 Å (4 O), Ga at 1.95 Å (4 O)", "Bader_charge_e": 0.52}], "trapped_electrons": {"of_the_highest_filled_level": "In with 4 O has 29% (and gains 0.97 e)"}}, "end_over_the_start_eV": {"r²SCAN": 0.76, "HSE06": 0.5, "DD-PBE0": 0.5, "HISS": 0.43, "HSE06, relaxed": 0.5}, "barrier_eV": {"r²SCAN": 1.2, "HSE06": 1.0, "DD-PBE0": 1.0, "HISS": 0.91, "HSE06, relaxed": 1.0}, "barrier's_range_across_methods": {"eV": 0.29, "percent_of_their_mean": 28}, "zero-point_change_eV": 0.03, "rates": {"100 °C": {"prefactor_THz": 19.0, "log10_of_the_rate_per_second": {"r²SCAN": -2.9, "HSE06": -0.3, "DD-PBE0": -0.3, "HISS": 1.0, "HSE06, relaxed": -0.2}, "range_in_decades": 3.9, "H's_rate_over_D's": 2.5}, "250 °C": {"prefactor_THz": 16.0, "log10_of_the_rate_per_second": {"r²SCAN": 1.7, "HSE06": 3.5, "DD-PBE0": 3.5, "HISS": 4.4, "HSE06, relaxed": 3.6}, "range_in_decades": 2.7, "H's_rate_over_D's": 1.8}, "400 °C": {"prefactor_THz": 15.0, "log10_of_the_rate_per_second": {"r²SCAN": 4.2, "HSE06": 5.7, "DD-PBE0": 5.7, "HISS": 6.3, "HSE06, relaxed": 5.7}, "range_in_decades": 2.1, "H's_rate_over_D's": 1.6}}}, {"hop": "from H on metal to a hydroxyl", "saddles_on_the_way": 1, "H_moves_Å": [2.54], "film's_change": {"furthest_move": "O by 0.57 Å", "move_over_0.5_Å": "1 O"}, "saddle": {"its_unstable_mode_moves_most": "H", "hydrogen": [{"nearest_O_Å": 1.517, "its_metals": "In at 1.99 Å (5 O), In at 2.29 Å (5 O)", "Bader_charge_e": -0.01}], "atoms_within_3.5_Å_of_the_moving_H_xyz": "H 0.00 0.00 0.00; O -0.13 1.02 1.11; In -0.50 0.10 -1.92; In -1.99 0.16 1.12; O 0.96 1.77 -1.59; O -2.32 1.20 -0.74; In 0.67 2.77 0.41; Ga 1.69 -2.31 -0.53; O 2.04 -0.10 2.08; O -1.07 -0.96 2.60; O 2.72 -0.84 -0.86; O 1.13 -2.52 1.18; In 0.42 0.50 3.21; In -1.77 -2.67 -0.93; O -3.22 -1.33 0.01; O 0.42 -3.00 -1.73; In 2.55 0.58 -2.31; O -2.29 -1.15 -2.38", "imaginary_wavenumber_cm⁻¹": 1286}, "end": {"hydrogen_is": "a hydroxyl", "hydrogen": [{"nearest_O_Å": 1.007, "next_O_Å": 1.6, "between_those_O_Å": 2.46, "nearest_O's_metals": "In at 2.09 Å (5 O), In at 2.11 Å (5 O), In at 2.36 Å (6 O)", "Bader_charge_e": 0.63}], "trapped_electrons": {"of_the_highest_filled_level": "In with 5 O has 20% (and gains 0.64 e), In with 5 O has 8% (and gains 0.22 e)", "closest_of_those_metals": "In–In at 3.03 Å, against 3.25 in the perfect film"}}, "end_over_the_start_eV": {"r²SCAN": -0.4, "HSE06": -0.4, "DD-PBE0": -0.35, "HISS": -0.12, "HSE06, relaxed": -0.43}, "barrier_eV": {"r²SCAN": 1.37, "HSE06": 1.43, "DD-PBE0": 1.46, "HISS": 1.67, "HSE06, relaxed": 1.44}, "barrier's_range_across_methods": {"eV": 0.3, "percent_of_their_mean": 21}, "zero-point_change_eV": -0.06, "rates": {"100 °C": {"prefactor_THz": 280.0, "log10_of_the_rate_per_second": {"r²SCAN": -4.1, "HSE06": -4.8, "DD-PBE0": -5.3, "HISS": -8.1, "HSE06, relaxed": -4.9}, "range_in_decades": 4.1, "H's_rate_over_D's": 3.5}, "250 °C": {"prefactor_THz": 100.0, "log10_of_the_rate_per_second": {"r²SCAN": 0.8, "HSE06": 0.2, "DD-PBE0": -0.1, "HISS": -2.1, "HSE06, relaxed": 0.2}, "range_in_decades": 2.9, "H's_rate_over_D's": 2.0}, "400 °C": {"prefactor_THz": 71.0, "log10_of_the_rate_per_second": {"r²SCAN": 3.6, "HSE06": 3.2, "DD-PBE0": 2.9, "HISS": 1.3, "HSE06, relaxed": 3.1}, "range_in_decades": 2.3, "H's_rate_over_D's": 1.7}}, "notes": ["At the end, in r²SCAN, the highest filled level lies over the conduction edge or within 0.3 eV of it, so in a larger cell the band may take its electrons."]}, {"hop": "H moves among the metals", "saddles_on_the_way": 1, "H_moves_Å": [3.48], "film's_change": {"furthest_move": "O by 0.93 Å", "move_over_0.5_Å": "1 O and 1 In", "bonds_broken": "3 In–O", "bonds_made": "1 In–O"}, "saddle": {"its_unstable_mode_moves_most": "H", "hydrogen": [{"nearest_O_Å": 2.054, "its_metals": "In at 1.79 Å (4 O), In at 2.02 Å (5 O)", "Bader_charge_e": -0.37}], "atoms_within_3.5_Å_of_the_moving_H_xyz": "H 0.00 0.00 0.00; In -0.38 1.73 0.24; In 0.98 -0.74 -1.61; O 0.50 -1.40 1.42; O 1.47 1.44 -1.18; O -2.28 0.65 0.44; In -1.72 -0.96 1.88; O -0.85 -0.62 -2.64; In -2.54 -0.62 -1.33; Ga 1.86 -0.61 2.34; O 0.27 -2.84 -1.16; O -2.34 -2.11 0.27; Ga 0.57 -3.06 0.62; O 2.81 -1.44 -0.85; O -0.77 3.18 -1.14; O 0.86 3.18 1.17; O 2.80 0.89 1.88", "imaginary_wavenumber_cm⁻¹": 84}, "end": {"hydrogen_is": "H on metal", "hydrogen": [{"nearest_O_Å": 2.332, "its_metals": "In at 1.89 Å (4 O), In at 1.94 Å (5 O), In at 2.14 Å (4 O)", "Bader_charge_e": -0.46}]}, "end_over_the_start_eV": {"r²SCAN": 1.39, "HSE06": 1.35, "DD-PBE0": 1.36, "HISS": 1.38, "HSE06, relaxed": 1.32}, "barrier_eV": {"r²SCAN": 1.68, "HSE06": 1.65, "DD-PBE0": 1.66, "HISS": 1.71, "HSE06, relaxed": 1.64}, "barrier's_range_across_methods": {"eV": 0.07, "percent_of_their_mean": 4}, "zero-point_change_eV": 0.02, "rates": {"100 °C": {"prefactor_THz": 2.3, "log10_of_the_rate_per_second": {"r²SCAN": -10.3, "HSE06": -9.9, "DD-PBE0": -10.0, "HISS": -10.7, "HSE06, relaxed": -9.8}, "range_in_decades": 0.9, "H's_rate_over_D's": 0.9}, "250 °C": {"prefactor_THz": 2.9, "log10_of_the_rate_per_second": {"r²SCAN": -3.7, "HSE06": -3.4, "DD-PBE0": -3.5, "HISS": -4.0, "HSE06, relaxed": -3.3}, "range_in_decades": 0.6, "H's_rate_over_D's": 0.9}, "400 °C": {"prefactor_THz": 3.2, "log10_of_the_rate_per_second": {"r²SCAN": -0.1, "HSE06": 0.1, "DD-PBE0": 0.1, "HISS": -0.3, "HSE06, relaxed": 0.2}, "range_in_decades": 0.5, "H's_rate_over_D's": 1.0}}}]}], "note_on_the_runs": "A run of rough relaxations has up to four, with the time of all and the steps of the longest.", "run_times": ["rough r²SCAN relaxations of a search, in our DFT code, 15 runs (174 atoms): 227 to 789 s each on 8 vCPUs (AMD EPYC, Intel Xeon).", "rough r²SCAN bands, with their saddles and descents, in our DFT code, 40 runs (174 atoms): 368 to 1,865 s each on 8 vCPUs (AMD EPYC, Intel Xeon).", "r²SCAN saddle search and single point, in our DFT code, 3 runs (174 atoms): 204 to 218 s each on 8 vCPUs (AMD EPYC).", "single points in HSE06, DD-PBE0, HISS, with the search for lower states, in our DFT code, 6 runs (174 atoms): 637 to 3,133 s each on 16 vCPUs (AMD EPYC, Intel Xeon).", "HSE06 saddle search and single point, in our DFT code, 3 runs (174 atoms): 707 to 1,066 s each on 16 vCPUs (AMD EPYC, Intel Xeon).", "r²SCAN relaxation and single point, in our DFT code, 3 runs (174 atoms): 170 to 220 s each on 8 vCPUs (AMD EPYC).", "HSE06 relaxation and single point, in our DFT code, 3 runs (174 atoms): 483 to 1,506 s each on 16 vCPUs (AMD EPYC, Intel Xeon).", "the whole cell's rough r²SCAN force constants, by finite differences, in our DFT code, 4 runs (174 atoms): 12,405 to 21,180 s each on 4 vCPUs (AMD EPYC, Intel Xeon)."]}